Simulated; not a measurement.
{"formula": "Sr2Ti7O16", "space_group": "R-3", "property": "infrared spectrum", "method": {"name": "r²SCAN, from the harmonic vibrations at Γ and the Born charges", "program": "dft", "known_error": "In our tests of r²SCAN on 200 measured infrared and Raman lines of 41 crystals, half of the frequencies were within 1.6% and nine in ten within 7%, soft ones worst, but no intensity was compared with a measurement."}, "notes": ["By symmetry, the optical modes are 12Ag + 12Eg, seen in Raman spectra alone; and 12Au + 12Eu, seen in infrared spectra alone.", "Only a few kinds of bond are examined in naming a mode's motion, so it may also stretch others.", "The lines are at their harmonic, transverse frequencies. Stability away from Γ wasn't calculated. Intensities are areas, averaged over directions and for a mole of the formula as it's written. A relative one has the largest as 100, and is null where symmetry forbids the line. Brackets give the direction of the field that is absorbed. Only the main shares of the kinetic energy are given.", "The remaining notes are on the crystal's structure and ground state.", "The gap in r²SCAN is typically 20 to 30% too narrow, by our tests."], "values": {"infrared_active_lines": 24, "strongest_line_cm-1": 302, "its_intensity_km_per_mol": 11476, "total_intensity_km_per_mol": 42588, "highest_polar_longitudinal_frequency_cm-1": 762, "lines": [{"frequency_cm-1": 71, "symmetry": "Au (∥ c)", "relative_intensity": 35, "raman_active": false, "kinetic_energy": "Ti 69%, O 18%"}, {"frequency_cm-1": 124, "symmetry": "Eu (⊥ c)", "relative_intensity": 27, "raman_active": false, "kinetic_energy": "Ti 76%, O 15%"}, {"frequency_cm-1": 133, "symmetry": "Eu (⊥ c)", "relative_intensity": 8, "raman_active": false, "kinetic_energy": "Sr 53%, Ti 35%"}, {"frequency_cm-1": 146, "symmetry": "Ag", "relative_intensity": null, "raman_active": true, "kinetic_energy": "Sr 80%"}, {"frequency_cm-1": 166, "symmetry": "Eg", "relative_intensity": null, "raman_active": true, "kinetic_energy": "Ti 47%, Sr 43%"}, {"frequency_cm-1": 171, "symmetry": "Eg", "relative_intensity": null, "raman_active": true, "kinetic_energy": "Ti 49%, Sr 38%"}, {"frequency_cm-1": 204, "symmetry": "Au (∥ c)", "relative_intensity": 10, "raman_active": false, "kinetic_energy": "Ti 45%, O 41%"}, {"frequency_cm-1": 205, "symmetry": "Eg", "relative_intensity": null, "raman_active": true, "kinetic_energy": "O 56%, Ti 36%"}, {"frequency_cm-1": 207, "symmetry": "Ag", "relative_intensity": null, "raman_active": true, "kinetic_energy": "Ti 59%, O 28%"}, {"frequency_cm-1": 225, "symmetry": "Au (∥ c)", "relative_intensity": 48, "raman_active": false, "kinetic_energy": "O 50%, Sr 46%"}, {"frequency_cm-1": 226, "symmetry": "Eu (⊥ c)", "relative_intensity": 16, "raman_active": false, "kinetic_energy": "O 62%, Ti 31%"}, {"frequency_cm-1": 254, "symmetry": "Ag", "relative_intensity": null, "raman_active": true, "kinetic_energy": "O 84%, Ti 16%"}, {"frequency_cm-1": 255, "symmetry": "Eg", "relative_intensity": null, "raman_active": true, "kinetic_energy": "Ti 68%, O 22%"}, {"frequency_cm-1": 281, "symmetry": "Au (∥ c)", "relative_intensity": 17, "raman_active": false, "kinetic_energy": "O 61%, Ti 38%"}, {"frequency_cm-1": 281, "symmetry": "Eu (⊥ c)", "relative_intensity": 10, "raman_active": false, "kinetic_energy": "O 58%, Ti 37%"}, {"frequency_cm-1": 293, "symmetry": "Ag", "relative_intensity": null, "raman_active": true, "kinetic_energy": "Ti 50%, O 48%"}, {"frequency_cm-1": 302, "symmetry": "Eu (⊥ c)", "relative_intensity": 100, "raman_active": false, "kinetic_energy": "O 61%, Ti 36%", "motion": "stretches Ti–O"}, {"frequency_cm-1": 313, "symmetry": "Eg", "relative_intensity": null, "raman_active": true, "kinetic_energy": "O 84%, Ti 16%"}, {"frequency_cm-1": 327, "symmetry": "Au (∥ c)", "relative_intensity": 5, "raman_active": false, "kinetic_energy": "O 87%"}, {"frequency_cm-1": 330, "symmetry": "Eu (⊥ c)", "relative_intensity": 11, "raman_active": false, "kinetic_energy": "O 74%, Ti 25%"}, {"frequency_cm-1": 337, "symmetry": "Ag", "relative_intensity": null, "raman_active": true, "kinetic_energy": "O 71%, Ti 26%"}, {"frequency_cm-1": 349, "symmetry": "Eg", "relative_intensity": null, "raman_active": true, "kinetic_energy": "O 74%, Ti 24%"}, {"frequency_cm-1": 349, "symmetry": "Au (∥ c)", "relative_intensity": 0, "raman_active": false, "kinetic_energy": "O 54%, Ti 46%"}, {"frequency_cm-1": 358, "symmetry": "Ag", "relative_intensity": null, "raman_active": true, "kinetic_energy": "O 64%, Ti 35%"}, {"frequency_cm-1": 370, "symmetry": "Au (∥ c)", "relative_intensity": 25, "raman_active": false, "kinetic_energy": "Ti 57%, O 42%"}, {"frequency_cm-1": 382, "symmetry": "Eu (⊥ c)", "relative_intensity": 13, "raman_active": false, "kinetic_energy": "O 66%, Ti 34%"}, {"frequency_cm-1": 395, "symmetry": "Eg", "relative_intensity": null, "raman_active": true, "kinetic_energy": "O 94%"}, {"frequency_cm-1": 406, "symmetry": "Ag", "relative_intensity": null, "raman_active": true, "kinetic_energy": "O 90%"}, {"frequency_cm-1": 429, "symmetry": "Eu (⊥ c)", "relative_intensity": 4, "raman_active": false, "kinetic_energy": "O 59%, Ti 41%", "motion": "stretches Ti–O"}, {"frequency_cm-1": 430, "symmetry": "Eg", "relative_intensity": null, "raman_active": true, "kinetic_energy": "O 64%, Ti 36%", "motion": "stretches Ti–O"}, {"frequency_cm-1": 442, "symmetry": "Au (∥ c)", "relative_intensity": 8, "raman_active": false, "kinetic_energy": "O 69%, Ti 31%"}, {"frequency_cm-1": 472, "symmetry": "Ag", "relative_intensity": null, "raman_active": true, "kinetic_energy": "O 57%, Ti 43%"}, {"frequency_cm-1": 479, "symmetry": "Eu (⊥ c)", "relative_intensity": 13, "raman_active": false, "kinetic_energy": "O 78%, Ti 22%", "motion": "stretches Ti–O"}, {"frequency_cm-1": 480, "symmetry": "Eg", "relative_intensity": null, "raman_active": true, "kinetic_energy": "O 86%", "motion": "stretches Ti–O"}, {"frequency_cm-1": 480, "symmetry": "Au (∥ c)", "relative_intensity": 1, "raman_active": false, "kinetic_energy": "O 97%"}, {"frequency_cm-1": 502, "symmetry": "Au (∥ c)", "relative_intensity": 0, "raman_active": false, "kinetic_energy": "O 70%, Ti 30%"}, {"frequency_cm-1": 519, "symmetry": "Eg", "relative_intensity": null, "raman_active": true, "kinetic_energy": "O 98%", "motion": "stretches Ti–O"}, {"frequency_cm-1": 521, "symmetry": "Ag", "relative_intensity": null, "raman_active": true, "kinetic_energy": "O 94%"}, {"frequency_cm-1": 523, "symmetry": "Eu (⊥ c)", "relative_intensity": 2, "raman_active": false, "kinetic_energy": "O 84%, Ti 16%", "motion": "stretches Ti–O"}, {"frequency_cm-1": 529, "symmetry": "Au (∥ c)", "relative_intensity": 0, "raman_active": false, "kinetic_energy": "O 96%", "motion": "stretches Ti–O"}, {"frequency_cm-1": 553, "symmetry": "Ag", "relative_intensity": null, "raman_active": true, "kinetic_energy": "O 69%, Ti 31%"}, {"frequency_cm-1": 605, "symmetry": "Eg", "relative_intensity": null, "raman_active": true, "kinetic_energy": "O 97%", "motion": "stretches Ti–O"}, {"frequency_cm-1": 608, "symmetry": "Eu (⊥ c)", "relative_intensity": 14, "raman_active": false, "kinetic_energy": "O 97%", "motion": "stretches Ti–O"}, {"frequency_cm-1": 609, "symmetry": "Ag", "relative_intensity": null, "raman_active": true, "kinetic_energy": "O 97%", "motion": "stretches Ti–O"}, {"frequency_cm-1": 661, "symmetry": "Au (∥ c)", "relative_intensity": 0, "raman_active": false, "kinetic_energy": "O 81%, Ti 18%", "motion": "stretches Ti–O"}, {"frequency_cm-1": 713, "symmetry": "Eu (⊥ c)", "relative_intensity": 0, "raman_active": false, "kinetic_energy": "O 99%", "motion": "stretches Ti–O"}, {"frequency_cm-1": 741, "symmetry": "Eg", "relative_intensity": null, "raman_active": true, "kinetic_energy": "O 100%", "motion": "stretches Ti–O"}, {"frequency_cm-1": 788, "symmetry": "Ag", "relative_intensity": null, "raman_active": true, "kinetic_energy": "O 90%", "motion": "stretches Ti–O"}]}, "structure": {"cell": {"a": 6.094, "c": 25.025}, "sites": [["Sr", "6c", 0, 0, 0.3333], ["Ti", "3a", 0, 0, 0], ["Ti", "18f", 0.0007, 0.3731, 0.8831], ["O", "6c", 0, 0, 0.2323], ["O", "6c", 0, 0, 0.4322], ["O", "18f", 0.0059, 0.2699, 0.9551], ["O", "18f", 0.0171, 0.2837, 0.1373]], "relaxed_in": "r²SCAN", "starting_structure": "a guess, made by putting other elements into a known structure and scaling its cell"}, "ground_state": {"method": "r²SCAN", "program": "dft", "energy_above_hull_meV_per_atom": 69, "magnetic_order": "none"}, "notes_on_the_results": {"notes": ["The Born charges, as means over directions and each element's atoms, are 2.55 for Sr, 5.70 for Ti and −2.81 for O. A line's dipole needn't follow from the mean Born charges, since their principal values run from 4.07 to 8.59 for Ti and from −5.64 to −1.63 for O."]}, "run_times": {"this_property": ["r²SCAN DFPT Γ-point phonons, permittivity and Born charges with their ground state (25 atoms, 49 k-points, further k-points of its own for the field's response): 58 s on 16 vCPUs (AMD EPYC).", "r²SCAN DFPT Γ-point phonons with their ground state (25 atoms, 196 k-points): 2.4 min on 16 vCPUs (AMD EPYC).", "Together these used 54 vCPU-minutes."]}}